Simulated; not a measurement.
{"material": "Ccce AuSn₄(010) on P4₂/mnm ZnF₂(110)", "family": "metals on semiconductors and insulators", "design": {"substrate": "ZnF2", "film": "AuSn4", "fit": 1}, "method": "One abrupt interface between two stoichiometric slabs in vacuum, at 0 K, with the film strained to the substrate. Indices are on the axes of each space group's standard setting. Each crystal was relaxed beforehand in r²SCAN+rVV10 in VASP. The learned potential PET-MAD ranked its faces and endings, and with D3 chose the arrangement, and but for magnetic metals and some other magnets set the film's thinning and inner displacements and each slab's far face, which DFT holds as they are. r²SCAN+rVV10 in our DFT code (PAW, 480 eV, dipole correction) relaxed up to 6 Å on each side of the interface, and the same atoms of each slab alone, for up to three pairs of endings. The values are those of the pair with the highest work of separation less the cost of its two cuts, which is the potential's less what the bare slabs gain in DFT. Band edges are those of the unstrained bulk crystals in HSE06, plus any spin–orbit shift from r²SCAN in VASP, lined up by the atoms' potentials in each slab's middle, and followed to the interface along any field there.", "check_against_measurements": {"summary": "The barriers were compared with published measurements on 249 pairs, whatever face was measured and with a pair's two barriers related by its measured gap, and were 0.45 eV off for electrons and 0.53 for holes (root mean square), with the largest misses on wide gaps. Their differences between two substrates under one metal beat predicting none, though for electrons only narrowly without the gaps of over 5 eV, but those between two metals on one substrate didn't: they were 0.44 eV off against 0.38, though 70% of those measured at 0.2 eV or more had the right sign. The works were compared with those of 62 pairs, mostly from liquid drops on ceramics or glass and then raised by 28% (the median by which the solid metals' calculated surface energies exceed their liquids' measured surface tensions), and were 0.76 J/m² too high on average, most of all on nitrides, SiC and diamond, and their differences were worse than predicting none (1.04 against 0.54 J/m²). The dipole is unchecked. Where two metals' barriers were calculated to differ by 0.65 eV or more, the measured difference was typically a third of that, so a ranking of metals is the calculation's, and may not hold in real contacts. The 25 electron barriers that were calculated at 0.6 eV or less, with 1.5 eV or more for holes, were 0.5 eV too low on average. About a fifth of the library was added after this comparison: most of its magnets, ordered alloys and semimetals, every crystal of over 24 atoms, and those with Pr, Nd or a noble gas. Eleven electron barriers with those metals, seven of them Cr's, were then 0.77 eV off, or 0.43 without Cr on BN, which was 2.2 eV too low. Three more were stopped unfinished.", "properties": {"electron barrier": {"bar": "missed, with an error in a change of substrate of 0.63 eV, against a bar of 0.40 and 1.31 for predicting no change", "least_change_taken_as_resolved": "0.65 eV"}, "hole barrier": {"bar": "missed, with an error in a change of substrate of 0.80 eV, against a bar of 0.40 and 1.71 for predicting no change", "least_change_taken_as_resolved": "0.8 eV"}}, "failed": {"a barrier's change between two metals on one substrate": "an error of 0.44 eV, against a bar of 0.40 and 0.38 for predicting no change", "work of separation": "an error in a change of 1.04 J/m², against a bar of 0.45 and 0.54 for predicting no change"}}, "known_limit": "Against measurements of liquid metals on crystals with a gap, this method's works of separation did worse than predicting no change. They are those of ideal, clean faces, and can be many times the measured ones, above all on diamond, SiC and nitrides.", "warnings": ["Nothing tests how far the two crystals would react in time, or whether this interface could be grown. Other faces, endings or oxygen contents can give very different values."], "substrate": {"formula": "ZnF2", "space_group": "P4_2/mnm", "lattice_lengths_A": [4.683, 4.683, 3.132], "face": "(110)", "cells_in_the_ending": 1, "outer_planes_before_relaxing": "F, Zn₂F₂ at 1.3 Å, F at 2.6 Å", "on_the_relaxed_bare_face": "each element's outermost atom lies at a depth of 0.0 Å for F and 1.1 Å for Zn", "hse06_gap_eV": 6.15, "r2scan_rvv10_gap_without_spin_orbit_coupling_eV": 4.2, "spin_orbit_coupling_included": true, "bare_ionisation_energy_eV": 10.36, "bare_electron_affinity_eV": 4.21}, "film": {"formula": "AuSn4", "space_group": "Ccce", "lattice_lengths_A": [6.533, 11.803, 6.516], "face": "(010)", "cells_in_the_ending": 1, "outer_planes_before_relaxing": "Au, Sn₄ at 1.5 Å (the cut goes through a plane of Au₂, and leaves it partly filled, with Au)", "on_the_relaxed_bare_face": "each element's outermost atom lies at a depth of 0.0 Å for Au and 0.5 Å for Sn", "note": "The lattice lengths are the unstrained crystal's, and the bare levels the strained film's.", "bare_work_function_eV": 4.23}, "fit": "1 cell of AuSn₄(010) on 2 of ZnF₂(110), with [001] along [001], in 41.5 Å² and 92 atoms; the film is strained by +1.4% and −3.9% in the plane and +2.0% along its normal", "values": {"electron_barrier_eV": 0.95, "hole_barrier_eV": 5.2, "work_of_separation_J_per_m2": 0.49, "shortest_distance_across_A": 2.58, "interface_dipole_eV": -0.93}, "standard_errors": {}, "definitions": {"electron_barrier_eV": "The substrate's conduction edge less the Fermi level.", "hole_barrier_eV": "The Fermi level less the substrate's valence edge.", "work_of_separation_J_per_m2": "The energy to part the interface into two relaxed slabs, with the film still strained.", "shortest_distance_across_A": "The shortest distance between an atom of the substrate and one of the film.", "interface_dipole_eV": "How far joining raises the film's levels against the substrate's, from where a common vacuum level puts them."}, "search": ["the learned potential PET-MAD, with D3's dispersion, relaxed 32 placings, and has a work of separation of 0.59 J/m² for this one", "ZnF₂ ends, before relaxing and in one cell of its face, in F, Zn₂F₂ at 1.3 Å, F at 2.6 Å", "AuSn₄ ends, before relaxing and in one cell of its face, in Au, Sn₄ at 1.5 Å (the cut goes through a plane of Au₂, and leaves it partly filled, with Au)"], "other_endings": [], "bonding": "shortest distance across 2.58 Å (Sn–F, the film's atom first); contacts within 1.17 times their covalent radii and 0.7 Å of both atoms' shortest: Au–Zn 2.4 per nm² at 2.89 Å", "structure": {"cell_A": [[6.264, 0.0, 0.0], [0.0, 6.623, 0.0], [0.0, 0.0, 44.8]], "symbols": "F Zn Zn F F F F Zn Zn F F F F Zn Zn F F F F Zn Zn F F F F Zn Zn F F F F Zn Zn F F F F Zn Zn F F F F Zn Zn F F F F Zn Zn F F F F Zn Zn F F F F Zn Zn F F F F Zn Zn F F F Au Sn Sn Sn Sn Sn Sn Sn Sn Au Au Sn Sn Sn Sn Sn Sn Sn Sn Au", "substrate_atoms": 72, "positions_from_the_learned_potential_A": [[0.0, 6.62, 6.81], [0.0, 3.31, 8.18], [1.57, 0.0, 7.95], [1.57, 2.09, 7.97], [1.57, 4.54, 7.98], [6.26, 0.01, 9.38], [0.0, 3.31, 10.15], [0.0, 6.62, 11.38], [1.57, 3.31, 11.46], [1.57, 5.31, 11.42], [1.57, 1.31, 11.43], [0.0, 3.31, 12.73], [0.0, 0.0, 13.42], [0.0, 3.31, 14.73], [1.57, 0.0, 14.73], [1.57, 2.01, 14.73], [1.57, 4.62, 14.73], [0.0, 0.0, 16.04], [0.0, 3.31, 16.74], [0.0, 0.0, 18.04], [1.57, 3.31, 18.04], [1.57, 5.32, 18.04], [1.57, 1.31, 18.04], [0.0, 3.31, 19.35], [0.0, 0.0, 20.05], [6.26, 3.31, 21.33], [1.57, 0.0, 21.29], [1.56, 2.01, 21.42], [1.56, 4.62, 21.42], [6.26, 0.0, 22.66], [0.01, 3.32, 23.41], [0.0, 0.01, 24.6], [1.58, 3.32, 24.68], [1.57, 5.37, 24.84], [1.57, 1.26, 24.81], [6.26, 3.29, 25.97], [3.13, 6.62, 6.81], [3.14, 3.31, 8.18], [4.7, 0.0, 7.95], [4.7, 2.09, 7.97], [4.7, 4.54, 7.98], [3.13, 0.01, 9.38], [3.13, 3.31, 10.15], [3.13, 6.62, 11.38], [4.7, 3.31, 11.46], [4.7, 5.31, 11.42], [4.7, 1.31, 11.43], [3.13, 3.31, 12.73], [3.13, 0.0, 13.42], [3.13, 3.31, 14.73], [4.7, 0.0, 14.73], [4.7, 2.01, 14.73], [4.7, 4.62, 14.73], [3.13, 0.0, 16.04], [3.13, 3.31, 16.74], [3.13, 0.0, 18.04], [4.7, 3.31, 18.04], [4.7, 5.32, 18.04], [4.7, 1.31, 18.04], [3.13, 3.31, 19.35], [3.13, 0.0, 20.05], [3.13, 3.31, 21.32], [4.7, 6.62, 21.29], [4.7, 2.0, 21.43], [4.7, 4.62, 21.42], [3.13, 6.62, 22.66], [3.13, 3.32, 23.38], [3.13, 6.62, 24.61], [4.69, 3.31, 24.66], [4.71, 5.38, 24.85], [4.7, 1.25, 24.87], [3.15, 3.32, 25.94], [4.66, 3.85, 37.99], [2.89, 5.69, 37.43], [0.18, 2.02, 37.45], [3.0, 1.89, 37.48], [0.07, 5.81, 37.49], [3.64, 4.97, 34.63], [5.69, 2.73, 34.64], [2.56, 1.66, 34.58], [0.5, 6.04, 34.59], [4.66, 0.54, 33.04], [1.53, 3.85, 33.04], [3.56, 2.69, 31.38], [5.62, 4.92, 31.54], [2.47, 6.1, 31.5], [0.4, 1.73, 31.32], [3.32, 2.54, 28.36], [5.92, 5.54, 28.74], [3.11, 5.35, 28.75], [6.14, 2.77, 28.24], [1.48, 0.69, 28.12]], "relaxed_positions_A": [[0.0, 6.62, 6.81], [0.0, 3.31, 8.18], [1.57, 0.0, 7.95], [1.57, 2.09, 7.97], [1.57, 4.54, 7.98], [6.26, 0.01, 9.38], [0.0, 3.31, 10.15], [0.0, 6.62, 11.38], [1.57, 3.31, 11.46], [1.57, 5.31, 11.42], [1.57, 1.31, 11.43], [0.0, 3.31, 12.73], [0.0, 0.0, 13.42], [0.0, 3.31, 14.73], [1.57, 0.0, 14.73], [1.57, 2.01, 14.73], [1.57, 4.62, 14.73], [0.0, 0.0, 16.04], [0.0, 3.31, 16.74], [0.0, 0.0, 18.04], [1.57, 3.31, 18.04], [1.57, 5.32, 18.04], [1.57, 1.31, 18.04], [0.0, 3.31, 19.35], [0.0, 0.0, 20.05], [6.27, 3.32, 21.33], [1.56, 0.01, 21.38], [1.57, 2.01, 21.36], [1.57, 4.63, 21.35], [6.25, 0.01, 22.73], [-0.01, 3.35, 23.31], [0.04, 0.05, 24.8], [1.58, 3.36, 24.62], [1.62, 5.39, 24.65], [1.61, 1.33, 24.57], [6.29, 3.37, 25.84], [3.13, 6.62, 6.81], [3.14, 3.31, 8.18], [4.7, 0.0, 7.95], [4.7, 2.09, 7.97], [4.7, 4.54, 7.98], [3.13, 0.01, 9.38], [3.13, 3.31, 10.15], [3.13, 6.62, 11.38], [4.7, 3.31, 11.46], [4.7, 5.31, 11.42], [4.7, 1.31, 11.43], [3.13, 3.31, 12.73], [3.13, 0.0, 13.42], [3.13, 3.31, 14.73], [4.7, 0.0, 14.73], [4.7, 2.01, 14.73], [4.7, 4.62, 14.73], [3.13, 0.0, 16.04], [3.13, 3.31, 16.74], [3.13, 0.0, 18.04], [4.7, 3.31, 18.04], [4.7, 5.32, 18.04], [4.7, 1.31, 18.04], [3.13, 3.31, 19.35], [3.13, 0.0, 20.05], [3.14, 3.32, 21.33], [4.72, 6.63, 21.34], [4.7, 2.01, 21.35], [4.71, 4.63, 21.32], [3.17, 6.63, 22.64], [3.17, 3.37, 23.32], [3.15, 6.67, 24.62], [4.72, 3.36, 24.65], [4.7, 5.41, 24.82], [4.7, 1.3, 24.79], [3.15, 3.31, 25.86], [4.4, 3.7, 37.64], [2.63, 5.53, 37.08], [-0.08, 1.87, 37.09], [2.74, 1.74, 37.12], [-0.19, 5.66, 37.13], [3.38, 4.81, 34.28], [5.42, 2.58, 34.29], [2.3, 1.51, 34.23], [0.23, 5.89, 34.23], [4.4, 0.38, 32.68], [1.27, 3.7, 32.68], [3.36, 2.56, 31.13], [5.44, 4.83, 31.16], [2.28, 5.91, 31.09], [0.24, 1.51, 31.09], [2.89, 2.25, 28.2], [5.76, 5.05, 28.23], [2.92, 5.13, 28.31], [5.75, 2.18, 28.29], [1.18, 0.32, 27.45]], "largest_force_eV_per_A": 0.052}, "run_times": ["structure search with the learned potential PET-MAD and D3 (92 atoms): 253 s on 16 vCPUs (AMD EPYC).", "r²SCAN+rVV10 potentials and edges of a bulk crystal in our DFT code (6 atoms): 5 s on 16 vCPUs (AMD EPYC).", "HSE06 band edges of a bulk crystal in our DFT code (6 atoms): 7 s on 16 vCPUs (AMD EPYC).", "r²SCAN+rVV10 relaxation of a slab in our DFT code, 3 runs (20 to 92 atoms): 43 to 871 s each on 16 vCPUs (Intel Xeon).", "r²SCAN+rVV10 single point of a slab in our DFT code, 3 runs (20 to 92 atoms): 38 to 252 s each on 16 vCPUs (AMD EPYC, Intel Xeon)."]}